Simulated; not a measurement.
{"formula": "BaPdCm2O5", "space_group": "P4/mbm", "property": "magnetic ground state among collinear orders", "method": {"name": "r²SCAN", "program": "dft", "known_error": "On compounds of Ce, Yb and the actinides in our tests, it told rightly whether a magnet has a net moment or is an antiferromagnet in 29 of 41, and gave moments to 30 of 43 that have no magnetic order."}, "notes": ["The moments are spins alone, and a site's is that within a sphere whose radius is about 0.4 of its atom's shortest bond.", "The values with spin–orbit coupling rest on a further run, with no atom moved and the spins started along c. All the others leave it out.", "Nearly all the compounds of Cm from which the hull is built are copies of like elements' compounds, so a missing competing phase is likelier than usual.", "The fillings of the 5f orbitals in these states weren't compared, so some of the difference between them may not be a coupling of the spins.", "The gap in r²SCAN is typically 20 to 30% too narrow, by our tests.", "With spin–orbit coupling a gap in r²SCAN is usually too narrow, so it needn't be nearer the real one than the gap without."], "caution": "Some of these results are doubtful; see the notes after them.", "structure": {"cell": {"a": 6.699, "c": 5.918}, "sites": [["Ba", "2a", 0, 0, 0], ["Pd", "2d", 0, 0.5, 0], ["Cm", "4h", 0.1734, 0.6734, 0.5], ["O", "2b", 0, 0, 0.5], ["O", "8k", 0.3579, 0.8579, 0.2508]], "relaxed_in": "r²SCAN", "starting_structure": "a guess, made by putting other elements into another crystal's structure, with its cell estimated from like compounds, by learned potentials and a fit to DFT's volumes"}, "values": {"magnetic_order": "antiferromagnetic", "kind_of_order_is_decided_in_this_method": true, "net_moment_μB_per_formula_unit": 0.0, "site_moments_μB": {"Cm": [6.31, -6.31]}, "with_spin_orbit": {"sizes_of_spin_moments_μB": {"Cm": 6.13}}, "without_it_on_the_same_k_points": {"sizes_of_spin_moments_μB": {"Cm": 6.31}}, "list_of_orders": [{"order": "the ground state's order (spins opposed in none of the Cm–Cm pairs at 3.29 Å, all at 3.51 Å, none at 4.96 Å and all at 5.91 Å)", "energy_meV_per_magnetic_atom": -20}, {"order": "spins opposed in none of the Cm–Cm pairs at 3.29 Å, all at 3.51 Å, none at 4.96 Å and none at 5.91 Å", "energy_meV_per_magnetic_atom": -20}, {"order": "spins opposed in all of the Cm–Cm pairs at 3.29 Å, half at 3.51 Å, all at 4.96 Å and none at 5.91 Å", "energy_meV_per_magnetic_atom": -13.9}, {"order": "spins opposed in all of the Cm–Cm pairs at 3.29 Å, half at 3.51 Å, all at 4.96 Å and all at 5.91 Å", "energy_meV_per_magnetic_atom": -13.7}, {"order": "parallel spins", "energy_meV_per_magnetic_atom": 0}]}, "ground_state": {"method": "r²SCAN", "program": "dft", "energy_above_hull_meV_per_atom": 0}, "notes_on_the_results": {"notes": ["By their coarse meshes of k-points, the list's energies can be several meV off.", "Spins are parallel out to 3.29 Å, and opposed in all of the Cm–Cm pairs at 3.50 Å and in none at 4.95 Å. The pairs that O bridges at over 140° are Cm–O–Cm at 4.95 Å (180°), all parallel.", "This is the lowest state found from 11 collinear starts. The list's distances and energies, per Cm, are from rougher runs with fewer k-points, on the structure relaxed from parallel spins. With the two compared states relaxed and with the full k-points, this state lies 21 meV per Cm below parallel spins. The list leaves out further states, from −12.8 up.", "The ground state's band edges weren't searched for again with spin–orbit coupling, so its gap with that may be too wide."]}}